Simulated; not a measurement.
{"series": "Adsorption of the methylaluminium chlorides on fluorinated monoclinic HfO₂(001), with 7.6 bridging F per nm², beyond DFT", "what_changes": "the number of Cl", "about": "These values are gathered from the members' own records, and the series may have further members that aren't given here. A pair of members is compared in the methods that have both. The methods disagree on it if two put it in opposite orders, each by more than any stated margin, and it's otherwise too close to tell if one is within that margin. Signs are counted likewise. A percentage is null where the mean size is within the margin. Agreement between methods doesn't show that they're right.", "quantities": [{"quantity": "adsorption energy, in eV", "methods_and_checks": ["Plane-wave PAW DFT, with one adsorbate in a periodic slab's cell. A learned potential proposed the poses, r²SCAN+rVV10 relaxed the best, and the other functionals took its lowest structure, which they relaxed again on metals and left as it was elsewhere, so another form may be lower in them. Each value is for the lowest structure found in which the adsorbate stays whole, counted from the clean slab and the free adsorbate, and is negative for binding. A member that reacted in every start, or in effect in its lowest structure, is missing. Reactions weren't searched for and no barrier was calculated, so a member with no remark on a lower product may be only metastable too. Members can also differ in their cell, as each one's coverage shows, and unlike surfaces in their slab's thickness and in how fully they're ended. The methods beyond DFT are single points on r²SCAN+rVV10's structures. The RPA takes the whole slab and PBEsol's orbitals, and rSE adds renormalised single excitations. A CCSD(T)-corrected value is RPA+rSE's on the slab, or failing that r²SCAN+rVV10's, plus CCSD(T)'s difference from it on a capped cluster."], "members": [{"member": "AlMe3", "note": "0.9 per nm²; C bonded to the surface's Hf at 2.45 Å; counted from a metastable form of the clean slab; counted from the monomer, though its vapour can be largely dimers; in r²SCAN+rVV10 its class is unchecked against measurements; in RPA+rSE its class is unchecked against measurements", "RPA+rSE": -1.68, "RPA": -1.53, "r²SCAN+rVV10": -1.77, "rev-vdW-DF2": -1.41, "RPBE-D3": -1.27, "HSE06-D3": -1.84, "ωB97M-V": -1.79}, {"member": "AlMe2Cl", "note": "0.9 per nm²; Cl bonded to the surface's Hf at 2.60 Å; counted from a metastable form of the clean slab; counted from the monomer, though its vapour can be largely dimers; in r²SCAN+rVV10 its class is unchecked against measurements; in RPA+rSE its class is unchecked against measurements", "RPA+rSE": -2.12, "RPA": -1.94, "r²SCAN+rVV10": -2.15, "rev-vdW-DF2": -1.82, "RPBE-D3": -1.63, "HSE06-D3": -2.24, "ωB97M-V": -2.2}, {"member": "AlCl3", "note": "0.9 per nm²; Al bonded to the surface's O at 1.77 Å; counted from a metastable form of the clean slab; counted from the monomer, though its vapour can be largely dimers; in r²SCAN+rVV10 its class is unchecked against measurements; in RPA+rSE its class is unchecked against measurements", "RPA+rSE": -2.36, "RPA": -2.16, "r²SCAN+rVV10": -2.41, "rev-vdW-DF2": -2.02, "RPBE-D3": -1.72, "HSE06-D3": -2.52, "ωB97M-V": -2.48}], "agreement": {"margin": 0.05, "all methods": {"on_each_member's_sign": {"agree": 3, "disagree": 0}, "on_each_pair's_order": {"agree": 3, "disagree": 0}}, "RPA against RPA+rSE": {"on_each_member's_sign": {"agree": 3, "disagree": 0}, "on_each_pair's_order": {"agree": 3, "disagree": 0}, "mean_difference": 0.177, "mean_absolute_difference_as_percent_of_the_mean_size": 8.6, "mean_absolute_difference_in_changes_between_members_as_percent_of_their_mean_size": 7.4}, "r²SCAN+rVV10 against RPA+rSE": {"on_each_member's_sign": {"agree": 3, "disagree": 0}, "on_each_pair's_order": {"agree": 3, "disagree": 0}, "mean_difference": -0.0567, "mean_absolute_difference_as_percent_of_the_mean_size": 2.8, "mean_absolute_difference_in_changes_between_members_as_percent_of_their_mean_size": 8.8}, "rev-vdW-DF2 against RPA+rSE": {"on_each_member's_sign": {"agree": 3, "disagree": 0}, "on_each_pair's_order": {"agree": 3, "disagree": 0}, "mean_difference": 0.303, "mean_absolute_difference_as_percent_of_the_mean_size": 14.8, "mean_absolute_difference_in_changes_between_members_as_percent_of_their_mean_size": 10.3}, "RPBE-D3 against RPA+rSE": {"on_each_member's_sign": {"agree": 3, "disagree": 0}, "on_each_pair's_order": {"agree": 3, "disagree": 0}, "mean_difference": 0.513, "mean_absolute_difference_as_percent_of_the_mean_size": 25.0, "mean_absolute_difference_in_changes_between_members_as_percent_of_their_mean_size": 33.8}, "HSE06-D3 against RPA+rSE": {"on_each_member's_sign": {"agree": 3, "disagree": 0}, "on_each_pair's_order": {"agree": 3, "disagree": 0}, "mean_difference": -0.147, "mean_absolute_difference_as_percent_of_the_mean_size": 7.1, "mean_absolute_difference_in_changes_between_members_as_percent_of_their_mean_size": 5.9}, "ωB97M-V against RPA+rSE": {"on_each_member's_sign": {"agree": 3, "disagree": 0}, "on_each_pair's_order": {"agree": 3, "disagree": 0}, "mean_difference": -0.103, "mean_absolute_difference_as_percent_of_the_mean_size": 5.0, "mean_absolute_difference_in_changes_between_members_as_percent_of_their_mean_size": 5.9}}}]}